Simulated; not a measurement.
{"material": "R-3m Bi₂Te₃(0001) on I4₁/a SrZnF₄(001)", "family": "junctions of semiconductors and insulators", "design": {"substrate": "SrZnF4", "film": "Bi2Te3", "fit": 1}, "method": "One abrupt interface between two stoichiometric slabs in vacuum, at 0 K, with the film strained to the substrate. Indices are on the axes of each space group's standard setting. Each crystal was relaxed beforehand in r²SCAN+rVV10 in VASP. The learned potential PET-MAD ranked its faces and endings, and with D3 chose the arrangement, and but for magnetic metals and some other magnets set the film's thinning and inner displacements and each slab's far face, which DFT holds as they are. r²SCAN+rVV10 in our DFT code (PAW, 480 eV, dipole correction) relaxed up to 6 Å on each side of the interface, and the same atoms of each slab alone, for up to three pairs of endings. The values are those of the pair with the highest work of separation less the cost of its two cuts, which is the potential's less what the bare slabs gain in DFT. Band edges are those of the unstrained bulk crystals in HSE06, plus any spin–orbit shift, lined up by the atoms' potentials in each slab's middle, and followed to the interface along any field there. The spin–orbit shifts of Bi₂Te₃ are HSE06's own, on that build. They're how far the whole zone's edges move, against the mean potential, when the coupling is turned on. The spin–orbit shifts of SrZnF₄ are from r²SCAN in VASP.", "check_against_measurements": {"summary": "The valence offsets were compared with published measurements on 103 pairs, whatever face was measured, and the conduction offsets on 40, many of them derived from measured gaps. They were 0.91 and 0.93 eV off (root mean square). Half of the valence offsets were within 0.38 eV, but 19 missed by over 1 eV, and the worst by 3.9 eV. Sorted afterwards, those with a face that is said to be made neutral by a partly filled plane, or with a warning of a field, did no better than predicting no change, and those with a gap of over 6 eV were about 1.2 eV off. The work and the dipole are unchecked. About a fifth of the library was added after this comparison: most of its magnets, ordered alloys and semimetals, every crystal of over 24 atoms, and those with Pr, Nd or a noble gas.", "properties": {"valence offset": {"bar": "missed, with a mean error in a change of 0.92 eV, against a bar of 0.35 and 1.76 for predicting no change", "least_change_taken_as_resolved": "0.95 eV"}, "conduction offset": {"bar": "missed, with a mean error in a change of 0.70 eV, against a bar of 0.35 and 1.42 for predicting no change", "least_change_taken_as_resolved": "0.95 eV"}}}, "known_limit": "Our DFT code often warns that a k-mesh, which is shifted off Γ, lacks the crystal's symmetry. For 107 bulk crystals with that warning, the HSE06 gaps were within 0.1 eV of VASP's. Its effect on the slabs is untested.", "warnings": ["Nothing tests how far the two crystals would react in time, or whether this interface could be grown. Other faces, endings or oxygen contents can give very different values."], "caution": "Some of these results are doubtful; see the notes after them.", "substrate": {"formula": "SrZnF4", "space_group": "I4_1/a", "lattice_lengths_A": [5.427, 5.427, 11.55], "face": "(001)", "cells_in_the_ending": 1, "outer_planes_before_relaxing": "F₂, SrZn at 1.0 Å, F₂ at 2.0 Å, F₂ at 2.9 Å", "on_the_relaxed_bare_face": "each element's outermost atom lies at a depth of 0.0 Å for F, 0.9 Å for Zn and 0.9 Å for Sr", "hse06_gap_eV": 7.66, "r2scan_rvv10_gap_without_spin_orbit_coupling_eV": 5.89, "spin_orbit_coupling_included": true, "bare_ionisation_energy_eV": 9.98, "bare_electron_affinity_eV": 2.32}, "film": {"formula": "Bi2Te3", "space_group": "R-3m", "lattice_lengths_A": [4.393, 4.393, 31.582], "face": "(0001)", "cells_in_the_ending": 1, "outer_planes_before_relaxing": "Te, Bi at 1.7 Å", "on_the_relaxed_bare_face": "each element's outermost atom lies at a depth of 0.0 Å for Te and 1.6 Å for Bi", "note": "The lattice lengths are the unstrained crystal's, and the bare levels the strained film's.", "hse06_gap_eV": 0.08, "r2scan_rvv10_gap_without_spin_orbit_coupling_eV": 0.72, "spin_orbit_coupling_included": true, "bare_ionisation_energy_eV": 5.41, "bare_electron_affinity_eV": 5.33}, "fit": "5 cells of Bi₂Te₃(0001) on 3 of SrZnF₄(001), with [10-10] along [110], in 88.3 Å² and 201 atoms; the film is strained by +4.8% and +0.9% in the plane and −3.5% along its normal", "values": {"valence_offset_eV": 4.3, "conduction_offset_eV": -3.27, "work_of_separation_J_per_m2": 0.25, "shortest_distance_across_A": 3.13, "interface_dipole_eV": -0.26, "alignment": "straddling (type I), with the lower conduction edge in Bi₂Te₃ and the higher valence edge in Bi₂Te₃"}, "standard_errors": {}, "definitions": {"valence_offset_eV": "The film's valence edge less the substrate's.", "conduction_offset_eV": "The film's conduction edge less the substrate's.", "work_of_separation_J_per_m2": "The energy to part the interface into two relaxed slabs, with the film still strained.", "shortest_distance_across_A": "The shortest distance between an atom of the substrate and one of the film.", "interface_dipole_eV": "How far joining raises the film's levels against the substrate's, from where a common vacuum level puts them."}, "search": ["the learned potential PET-MAD, with D3's dispersion, relaxed 32 placings, and has a work of separation of 0.27 J/m² for this one", "SrZnF₄ ends, before relaxing and in one cell of its face, in F₂, SrZn at 1.0 Å, F₂ at 2.0 Å, F₂ at 2.9 Å", "Bi₂Te₃ ends, before relaxing and in one cell of its face, in Te, Bi at 1.7 Å"], "other_endings": [], "bonding": "shortest distance across 3.13 Å (Te–F, the film's atom first); contacts within 1.17 times their covalent radii and 0.7 Å of both atoms' shortest: Te–Sr 2.3 per nm² at 3.59–3.60 Å", "structure": {"cell_A": [[5.427, 5.427, 0.0], [-10.853, 5.427, 0.0], [0.0, 0.0, 64.0]], "symbols": "F F Sr Zn F F F F Sr Zn F F F F Sr Zn F F F F Sr Zn F F F F Sr Zn F F F F Sr Zn F F F F Sr Zn F F F F Sr Zn F F F F Sr Zn F F F F Sr Zn F F F F Sr Zn F F F F Sr Zn F F F F Sr Zn F F F F Sr Zn F F F F Sr Zn F F F F Sr Zn F F F F Sr Zn F F F F Sr Zn F F F F Sr Zn F F F F Sr Zn F F F F Sr Zn F F Te Bi Te Bi Te Te Bi Te Bi Te Te Bi Te Bi Te Te Bi Te Bi Te Te Bi Te Bi Te Te Bi Te Bi Te Te Bi Te Bi Te Te Bi Te Bi Te Te Bi Te Bi Te Te Bi Te Bi Te Te Bi Te Bi Te Te Bi Te Bi Te Te Bi Te Bi Te Te Bi Te Bi Te Te Bi Te Bi Te", "substrate_atoms": 126, "positions_from_the_learned_potential_A": [[-4.37, 9.57, 7.31], [-1.06, 6.71, 7.31], [-2.71, 8.14, 8.27], [-5.43, 5.43, 8.21], [-6.79, 4.49, 9.22], [-4.05, 6.35, 9.21], [-4.03, 9.02, 10.19], [-1.39, 7.25, 10.18], [-8.14, 5.42, 11.14], [-5.43, 2.71, 11.16], [-6.32, 4.09, 12.14], [-4.53, 6.76, 12.14], [-1.8, 6.77, 13.04], [-3.62, 9.51, 13.04], [-5.43, 5.43, 14.05], [-2.71, 8.14, 14.05], [-4.08, 7.23, 15.05], [-6.77, 3.62, 15.05], [-1.35, 6.34, 15.93], [-4.08, 9.94, 15.93], [-5.43, 8.14, 16.93], [-2.71, 5.43, 16.93], [-3.62, 6.79, 17.94], [-7.23, 4.06, 17.94], [-4.52, 9.49, 18.82], [-0.91, 6.79, 18.82], [-2.71, 8.14, 19.82], [-5.43, 5.43, 19.82], [-6.79, 4.52, 20.82], [-4.06, 6.34, 20.82], [-4.05, 9.05, 21.72], [-1.39, 7.24, 21.74], [-8.15, 5.42, 22.71], [-5.43, 2.72, 22.69], [-6.32, 4.08, 23.71], [-4.55, 6.75, 23.69], [-1.81, 6.73, 24.69], [-3.66, 9.5, 24.61], [-5.44, 5.45, 25.59], [-2.72, 8.15, 25.62], [-4.05, 7.18, 26.56], [-6.9, 3.79, 26.56], [1.06, 4.15, 7.31], [-6.48, 6.71, 7.31], [-8.14, 8.14, 8.27], [5.43, 5.43, 8.21], [4.06, 4.49, 9.22], [-9.48, 6.35, 9.21], [1.4, 3.59, 10.19], [-6.82, 7.25, 10.18], [2.71, 5.42, 11.14], [-5.43, 8.14, 11.16], [-6.32, 9.52, 12.14], [0.9, 1.33, 12.14], [-7.23, 6.77, 13.04], [1.8, 4.08, 13.04], [0.0, 0.0, 14.05], [2.71, 2.71, 14.05], [1.35, 1.8, 15.05], [-6.77, 9.05, 15.05], [-6.77, 6.34, 15.93], [1.35, 4.52, 15.93], [0.0, 2.71, 16.93], [-8.14, 5.43, 16.93], [-9.05, 6.79, 17.94], [3.62, 4.06, 17.94], [0.91, 4.06, 18.82], [-6.34, 6.79, 18.82], [2.71, 2.71, 19.82], [0.0, 0.0, 19.82], [4.06, 4.52, 20.82], [-9.49, 6.34, 20.82], [1.38, 3.61, 21.73], [-6.81, 7.23, 21.72], [2.71, 5.42, 22.72], [-5.43, 8.14, 22.68], [-6.34, 9.5, 23.69], [0.87, 1.32, 23.71], [-7.23, 6.75, 24.63], [1.76, 4.07, 24.65], [-5.43, 10.79, 25.59], [2.68, 2.68, 25.62], [1.43, 1.6, 26.56], [-6.89, 9.13, 26.56], [-4.37, 4.15, 7.31], [-1.06, 1.28, 7.31], [-2.71, 2.71, 8.27], [-0.0, 5.43, 8.21], [-1.37, 4.49, 9.22], [1.38, 6.35, 9.21], [-4.03, 3.59, 10.19], [-1.39, 1.83, 10.18], [-2.71, 5.42, 11.14], [-0.0, 2.71, 11.16], [-0.9, 4.09, 12.14], [0.9, 6.76, 12.14], [-1.8, 1.35, 13.04], [-3.62, 4.08, 13.04], [0.0, 5.43, 14.05], [-2.71, 2.71, 14.05], [1.35, 7.23, 15.05], [-1.35, 3.62, 15.05], [-1.35, 0.91, 15.93], [-4.08, 4.52, 15.93], [0.0, 8.14, 16.93], [2.71, 5.43, 16.93], [1.8, 6.79, 17.94], [-1.8, 4.06, 17.94], [-4.52, 4.06, 18.82], [-0.91, 1.37, 18.82], [-2.71, 2.71, 19.82], [0.0, 5.43, 19.82], [-1.37, 4.52, 20.82], [1.37, 6.34, 20.82], [-4.04, 3.61, 21.74], [-1.39, 1.81, 21.74], [-2.72, 5.43, 22.72], [0.0, 2.71, 22.7], [-0.91, 4.07, 23.7], [0.87, 6.75, 23.69], [-1.82, 1.28, 24.7], [-3.64, 4.12, 24.68], [-0.01, 5.41, 25.59], [-2.73, 2.71, 25.61], [1.33, 7.16, 26.51], [-1.39, 3.7, 26.53], [-6.61, 8.6, 56.69], [3.5, 5.68, 55.04], [-4.85, 10.36, 53.02], [-6.7, 8.51, 51.05], [3.41, 5.6, 49.4], [-4.86, 10.36, 46.5], [-0.17, 2.02, 44.85], [3.44, 5.62, 42.87], [-4.89, 10.32, 40.89], [-0.21, 1.98, 39.24], [3.46, 5.65, 36.34], [-4.87, 10.34, 34.69], [-6.69, 8.48, 32.72], [3.34, 5.56, 30.74], [-4.98, 10.25, 29.12], [0.99, 6.43, 56.69], [-5.19, 3.51, 55.04], [-2.68, 2.76, 53.02], [0.9, 6.34, 51.05], [-5.27, 3.43, 49.4], [-2.69, 2.76, 46.5], [-3.43, 5.28, 44.85], [-5.24, 3.45, 42.87], [-2.72, 2.72, 40.89], [-3.46, 5.24, 39.24], [-5.22, 3.48, 36.34], [-2.7, 2.75, 34.69], [0.9, 6.34, 32.76], [-5.32, 3.36, 30.72], [-2.78, 2.67, 29.17], [-0.1, 2.09, 56.69], [-0.84, 4.6, 55.04], [1.66, 3.84, 53.02], [-0.19, 2.0, 51.05], [-0.93, 4.51, 49.4], [1.65, 3.84, 46.5], [0.92, 6.36, 44.85], [-0.9, 4.54, 42.87], [1.62, 3.81, 40.89], [0.88, 6.32, 39.24], [-0.88, 4.57, 36.34], [1.64, 3.83, 34.69], [-0.18, 1.97, 32.74], [-0.96, 4.49, 30.73], [1.52, 3.81, 29.06], [-7.69, 4.26, 56.69], [-8.44, 6.77, 55.04], [-5.94, 6.01, 53.02], [-7.79, 4.17, 51.05], [-8.53, 6.68, 49.4], [-5.94, 6.02, 46.5], [-6.68, 8.53, 44.85], [-8.5, 6.71, 42.87], [-5.98, 5.98, 40.89], [-6.72, 8.49, 39.24], [-8.48, 6.74, 36.34], [-5.96, 6.0, 34.69], [-7.83, 4.19, 32.72], [-8.6, 6.67, 30.69], [-6.05, 5.89, 29.11], [-3.35, 5.34, 56.69], [-4.1, 7.85, 55.04], [-1.6, 7.1, 53.02], [-3.44, 5.25, 51.05], [-4.19, 7.77, 49.4], [-1.6, 7.1, 46.5], [-7.77, 4.19, 44.85], [-4.16, 7.79, 42.87], [-1.64, 7.06, 40.89], [-7.8, 4.15, 39.24], [-4.13, 7.82, 36.34], [-1.62, 7.09, 34.69], [-3.49, 5.26, 32.73], [-4.2, 7.7, 30.68], [-1.66, 6.94, 29.05]], "relaxed_positions_A": [[-4.37, 9.57, 7.31], [-1.06, 6.71, 7.31], [-2.71, 8.14, 8.27], [-5.43, 5.43, 8.21], [-6.79, 4.49, 9.22], [-4.05, 6.35, 9.21], [-4.03, 9.02, 10.19], [-1.39, 7.25, 10.18], [-8.14, 5.42, 11.14], [-5.43, 2.71, 11.16], [-6.32, 4.09, 12.14], [-4.53, 6.76, 12.14], [-1.8, 6.77, 13.04], [-3.62, 9.51, 13.04], [-5.43, 5.43, 14.05], [-2.71, 8.14, 14.05], [-4.08, 7.23, 15.05], [-6.77, 3.62, 15.05], [-1.35, 6.34, 15.93], [-4.08, 9.94, 15.93], [-5.43, 8.14, 16.93], [-2.71, 5.43, 16.93], [-3.62, 6.79, 17.94], [-7.23, 4.06, 17.94], [-4.52, 9.49, 18.82], [-0.91, 6.79, 18.82], [-2.71, 8.14, 19.82], [-5.43, 5.43, 19.82], [-6.79, 4.52, 20.82], [-4.06, 6.34, 20.82], [-4.06, 9.05, 21.7], [-1.38, 7.24, 21.72], [-8.14, 5.42, 22.72], [-5.43, 2.71, 22.7], [-6.32, 4.09, 23.69], [-4.54, 6.75, 23.67], [-1.79, 6.75, 24.65], [-3.67, 9.5, 24.59], [-5.43, 5.45, 25.6], [-2.71, 8.15, 25.61], [-4.04, 7.17, 26.52], [-6.9, 3.81, 26.53], [1.06, 4.15, 7.31], [-6.48, 6.71, 7.31], [-8.14, 8.14, 8.27], [5.43, 5.43, 8.21], [4.06, 4.49, 9.22], [-9.48, 6.35, 9.21], [1.4, 3.59, 10.19], [-6.82, 7.25, 10.18], [2.71, 5.42, 11.14], [-5.43, 8.14, 11.16], [-6.32, 9.52, 12.14], [0.9, 1.33, 12.14], [-7.23, 6.77, 13.04], [1.8, 4.08, 13.04], [0.0, 0.0, 14.05], [2.71, 2.71, 14.05], [1.35, 1.8, 15.05], [-6.77, 9.05, 15.05], [-6.77, 6.34, 15.93], [1.35, 4.52, 15.93], [0.0, 2.71, 16.93], [-8.14, 5.43, 16.93], [-9.05, 6.79, 17.94], [3.62, 4.06, 17.94], [0.91, 4.06, 18.82], [-6.34, 6.79, 18.82], [2.71, 2.71, 19.82], [0.0, 0.0, 19.82], [4.06, 4.52, 20.82], [-9.49, 6.34, 20.82], [1.37, 3.61, 21.71], [-6.8, 7.23, 21.71], [2.71, 5.42, 22.72], [-5.43, 8.14, 22.69], [-6.34, 9.51, 23.68], [0.88, 1.32, 23.69], [-7.2, 6.76, 24.61], [1.75, 4.07, 24.62], [-5.44, 10.8, 25.6], [2.68, 2.68, 25.6], [1.45, 1.6, 26.53], [-6.89, 9.14, 26.53], [-4.37, 4.15, 7.31], [-1.06, 1.28, 7.31], [-2.71, 2.71, 8.27], [-0.0, 5.43, 8.21], [-1.37, 4.49, 9.22], [1.38, 6.35, 9.21], [-4.03, 3.59, 10.19], [-1.39, 1.83, 10.18], [-2.71, 5.42, 11.14], [-0.0, 2.71, 11.16], [-0.9, 4.09, 12.14], [0.9, 6.76, 12.14], [-1.8, 1.35, 13.04], [-3.62, 4.08, 13.04], [0.0, 5.43, 14.05], [-2.71, 2.71, 14.05], [1.35, 7.23, 15.05], [-1.35, 3.62, 15.05], [-1.35, 0.91, 15.93], [-4.08, 4.52, 15.93], [0.0, 8.14, 16.93], [2.71, 5.43, 16.93], [1.8, 6.79, 17.94], [-1.8, 4.06, 17.94], [-4.52, 4.06, 18.82], [-0.91, 1.37, 18.82], [-2.71, 2.71, 19.82], [0.0, 5.43, 19.82], [-1.37, 4.52, 20.82], [1.37, 6.34, 20.82], [-4.05, 3.62, 21.72], [-1.38, 1.81, 21.72], [-2.71, 5.43, 22.72], [0.0, 2.71, 22.7], [-0.91, 4.08, 23.68], [0.88, 6.74, 23.67], [-1.8, 1.29, 24.66], [-3.65, 4.12, 24.65], [-0.01, 5.42, 25.59], [-2.72, 2.71, 25.59], [1.33, 7.17, 26.46], [-1.38, 3.7, 26.48], [-6.59, 8.62, 56.7], [3.52, 5.7, 55.06], [-4.83, 10.38, 53.04], [-6.68, 8.53, 51.06], [3.43, 5.62, 49.41], [-4.84, 10.38, 46.51], [-0.15, 2.04, 44.86], [3.46, 5.65, 42.88], [-4.87, 10.34, 40.91], [-0.19, 2.0, 39.26], [3.48, 5.67, 36.36], [-4.85, 10.36, 34.71], [-6.68, 8.49, 32.7], [3.35, 5.58, 30.74], [-4.97, 10.25, 29.12], [1.01, 6.45, 56.7], [-5.17, 3.53, 55.06], [-2.66, 2.78, 53.04], [0.92, 6.36, 51.06], [-5.25, 3.45, 49.41], [-2.67, 2.78, 46.51], [-3.41, 5.3, 44.86], [-5.22, 3.47, 42.88], [-2.7, 2.74, 40.91], [-3.44, 5.26, 39.26], [-5.2, 3.5, 36.36], [-2.68, 2.77, 34.71], [0.9, 6.35, 32.74], [-5.29, 3.37, 30.73], [-2.77, 2.68, 29.14], [-0.08, 2.11, 56.7], [-0.82, 4.62, 55.06], [1.68, 3.86, 53.04], [-0.17, 2.02, 51.06], [-0.91, 4.53, 49.41], [1.67, 3.87, 46.51], [0.94, 6.38, 44.86], [-0.88, 4.56, 42.88], [1.64, 3.83, 40.91], [0.9, 6.34, 39.26], [-0.86, 4.59, 36.36], [1.66, 3.85, 34.71], [-0.17, 1.98, 32.72], [-0.95, 4.5, 30.72], [1.52, 3.8, 29.05], [-7.68, 4.28, 56.7], [-8.42, 6.79, 55.06], [-5.92, 6.04, 53.04], [-7.77, 4.19, 51.06], [-8.51, 6.7, 49.41], [-5.92, 6.04, 46.51], [-6.66, 8.56, 44.86], [-8.48, 6.73, 42.88], [-5.96, 6.0, 40.91], [-6.7, 8.51, 39.26], [-8.46, 6.76, 36.36], [-5.94, 6.02, 34.71], [-7.81, 4.19, 32.7], [-8.59, 6.67, 30.72], [-6.05, 5.9, 29.11], [-3.33, 5.37, 56.7], [-4.08, 7.87, 55.06], [-1.58, 7.12, 53.04], [-3.42, 5.28, 51.06], [-4.17, 7.79, 49.41], [-1.58, 7.12, 46.51], [-7.75, 4.21, 44.86], [-4.14, 7.82, 42.88], [-1.62, 7.08, 40.91], [-7.78, 4.17, 39.26], [-4.11, 7.85, 36.36], [-1.6, 7.11, 34.71], [-3.47, 5.27, 32.72], [-4.2, 7.71, 30.71], [-1.66, 6.95, 29.05]], "largest_force_eV_per_A": 0.044}, "notes_on_the_results": {"warnings": ["Spin–orbit coupling may close or invert Bi₂Te₃'s gap, so its edges may be out by a few tenths of an eV.", "The comparison with measurements had no search of the whole zone, and took every spin–orbit shift from r²SCAN, so it doesn't test how the edges of Bi₂Te₃ are found here."]}, "run_times": ["structure search with the learned potential PET-MAD and D3 (201 atoms): 473 s on 16 vCPUs (AMD EPYC).", "r²SCAN+rVV10 potentials and edges of a bulk crystal in our DFT code, 2 runs (5 to 12 atoms): 7 to 11 s each on 16 vCPUs (AMD EPYC, Intel Xeon).", "HSE06 band edges of a bulk crystal in our DFT code, 2 runs (5 to 12 atoms): 10 to 19 s each on 16 vCPUs (AMD EPYC).", "r²SCAN+rVV10 relaxation of a slab in our DFT code, 3 runs (75 to 201 atoms): 64 to 789 s each on 16 vCPUs (AMD EPYC, Intel Xeon).", "r²SCAN+rVV10 single point of a slab in our DFT code, 3 runs (75 to 201 atoms): 98 to 497 s each on 16 vCPUs (AMD EPYC, Intel Xeon).", "HSE06 band edges of SrZnF₄, at listed points and over the zone, in our DFT code (12 atoms): 18 s on 16 vCPUs (AMD EPYC).", "HSE06 band edges of Bi₂Te₃, at listed points and over the zone, in our DFT code (5 atoms): 14 s on 16 vCPUs (AMD EPYC).", "HSE06 band edges of Bi₂Te₃ over the zone, without and with spin–orbit coupling, each started from r²SCAN, in our DFT code (5 atoms): 174 s on 16 vCPUs (Intel Xeon)."]}